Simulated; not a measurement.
{"reaction": "Pt(MeCp)(CH3)2F + HF → Pt(MeCp)(CH3)F2 + CH4", "what": "Protolysis in the gas: the F of HF takes the place of CH3 on Pt, and that leaves with its H.", "abbreviations": {"MeCp": "methylcyclopentadienyl, C6H7"}, "about": "One reaction of two uncharged molecules in the gas. The first is a precursor for atomic layer or chemical vapour deposition, a fragment of one or the product of its earlier exchanges, and the other a co-reactant, etchant, by-product or radical that it may meet. Such reactions run where doses overlap, and are only analogues of those on a surface. The reaction was listed by rule, so the same pair may react faster in another way, and its molecules may never have been made. Each is taken as a monomer, though some, such as BH3 and many of Al's, dimerise. Formulas show which atoms are joined, and no multiple bonds.", "method": {"program": "PySCF 2.15.1, in Gaussian basis sets with density fitting. Elements beyond Kr have scalar-relativistic core potentials, and lighter ones no relativity.", "search": "The learned potential OrbMol-v2 searched each molecule's shapes, conformers and spins. It sought the path from random guesses with the bonds half made, and by drawing the free molecules together, and followed each saddle down on both sides. Isomers of one complex are taken to interconvert freely.", "structures": "The lowest few forms of each molecule and the lowest path's saddles were relaxed in ωB97X-D3(BJ), in def2-TZVP with def2-SVP on C and H. So were that path's intermediates, and the reactants' complex and the deepest one where the potential binds them by over 34 kJ/mol, in one whole spin. That functional also gave the harmonic vibrations (by finite differences), the dipoles, the Mayer bond orders and the Hirshfeld charges, whose free atoms are spherical, spin-restricted Hartree–Fock ones.", "energies": "Single points on those structures in def2-TZVPD, with no counterpoise correction. ωB97M-V is the main method, and each molecule has the spin that is lowest in it. Open shells are unrestricted, and so is a singlet saddle, pair's complex or molecule with a partly filled d shell, where ωB97X-D3(BJ) finds that lower. Those states were tested for stability only in that functional, from which the others start. The d⁰ molecules of Cr, Ru and Os were tested too, unless a doubt says otherwise, but are taken as open shells only where all four functionals prefer that by 8 kJ/mol or more, since exact exchange favours it. Other singlet molecules are restricted and untested. r²SCAN has no exact exchange, and usually puts barriers too low. Spin–orbit coupling is left out, but for the levels of free O, OH and halogen atoms, which are from separate first-order PBE0 runs in our DFT code.", "thermal_terms": "Ideal gases at 1 bar, of rigid rotors with unscaled harmonic vibrations, each in one conformer. The entropy of modes under about 100 cm⁻¹ is damped by Grimme's formula. All the methods share these terms.", "rates": "Transition-state theory from the free reactants over each saddle, with Eckart's tunnelling. That is in series with their meeting, as hard spheres 5 Å across, and with the products' parting, by detailed balance with such a meeting (or for a single product, with its falling apart at kT/h). They're forward rates, in the limit of high pressure, with any complex in a steady state. An error of 10 kJ/mol changes one eightfold at 300 °C. The shared entropies' error can be tenfold too, and isn't in the spread."}, "known_errors": ["Against measurements on small molecules, ωB97M-V missed three of our five marks. Its reaction enthalpies are off by 7 kJ/mol on average (8%) in 27 cases with no transition metal, which passed, and by 20 (24%) in 14 with one, which missed. Its 16 rates of abstraction are off threefold on average, which passed. Its 12 other rates are off twentyfold, and their changes between like cases by 106%, which missed. The worst are its only two of transition metals: Ti(NMe2)4 with NH3 is ten million times too slow, for no known reason, and Fe(CO)4 with H2, which changes spin, 20,000 times too fast. Its 20 activation energies are off by 7 kJ/mol (42%), which missed. In that order CCSD(T), which lacks that Ti case, is off by 6%, 16%, elevenfold, eightfold and 21%. Four more cases have no calculated rate. Nearly all the rates are of silanes and germanes, and none is of Mo, W, Ru, Rh or Ir, nor of an exchange between centres, a silylation, an addition to an oxo or a transfer of O.", "In 47 random cases with a rate, most of them small, a separate search from other random starts gave one over ten times higher in 1 (2%), by 300,000 times, and over ten times lower in 2.", "DFT refines only the potential's lowest saddle for a stage, unless that fails. "], "molecules": {"Pt(MeCp)(CH3)2F": {"spin": "singlet", "reacting_bonds": ["Pt–C 2.04 Å, order 0.91"], "charges_e": ["Pt +0.53"], "dipole_D": 5.16, "symmetry_number": 1}, "HF": {"spin": "singlet", "reacting_bonds": ["H–F 0.93 Å, order 0.97"], "dipole_D": 1.9, "symmetry_number": 1}, "Pt(MeCp)(CH3)F2": {"spin": "singlet", "reacting_bonds": ["Pt–F 1.96 Å, order 0.65"], "charges_e": ["Pt +0.59"], "dipole_D": 7.55, "symmetry_number": 1}, "CH4": {"spin": "singlet", "reacting_bonds": ["H–C 1.10 Å, order 1.00"], "dipole_D": 0.0, "symmetry_number": 12}}, "reaction_enthalpy_at_298_K_kJ_mol": {"ωB97M-V": 23.5, "PW6B95-D3(BJ)": 16.8, "PBE0-D3(BJ)": 24.5, "r²SCAN-D4": 5.1, "range": "19.4 kJ/mol, 111% of their mean size", "signs": "agree"}, "of_which_zero_point_kJ_mol": 1.3, "reaction_entropy_at_298_K_J_mol_K": -1.1, "ωB97M-V_reaction_free_energy_at_1_bar_kJ_mol": {"100 °C": 24.0, "200 °C": 24.4, "300 °C": 25.1, "400 °C": 25.9}, "paths": [{"whole_spin": "singlet", "tries": 192, "path": "The lowest found. A lower one may exist.", "stages": [{"saddle_between": "the reactants' complex and the products' complex, by descents on the potential, whose saddle is like this one", "imaginary_mode_cm-1": "638i", "enthalpy_over_the_free_reactants_at_298_K_kJ_mol": {"ωB97M-V": 153.8, "PBE0-D3(BJ)": 141.9, "r²SCAN-D4": 120.2, "range": "33.6 kJ/mol, 24% of their mean size", "signs": "agree"}, "of_which_zero_point_kJ_mol": -3.1, "entropy_at_298_K_J_mol_K": -138.4, "parting": ["Pt–C 2.23 Å, order 0.57", "H–F 1.39 Å, order 0.26"], "forming": ["Pt–F 2.14 Å, order 0.37", "H–C 1.27 Å, order 0.51"], "other_bonds_between_the_two": ["Pt–H 1.82 Å, order 0.16"], "charge_on_the_first_reactants_atoms_e": 0.26, "structure_Å": "Pt 0.00 0.00 0.00; C -2.23 -0.08 0.10; H -2.32 0.21 1.15; H -2.93 -0.93 -0.04; H -2.55 0.71 -0.58; C 0.00 0.68 -1.89; H -0.66 1.55 -1.97; H -0.35 -0.16 -2.50; H 1.04 0.93 -2.10; C -1.22 1.84 4.38; H -2.23 1.41 4.48; H -0.51 1.19 4.93; H -1.24 2.82 4.88; C -0.83 1.98 2.94; C -1.59 2.79 1.96; H -2.49 3.35 2.20; C -0.98 2.72 0.76; H -1.30 3.21 -0.16; C 0.21 1.83 0.86; H 1.15 2.24 0.47; C 0.24 1.44 2.31; H 1.03 0.83 2.76; F 1.93 0.00 0.01; F -0.51 -1.96 -0.68; H -1.47 -1.02 -0.32"}], "lowest_complexes_found": [{"what": "the reactants' complex", "enthalpy_over_the_free_reactants_at_298_K_kJ_mol": {"ωB97M-V": -67.9, "PW6B95-D3(BJ)": -65.2, "PBE0-D3(BJ)": -68.7, "r²SCAN-D4": -70.6, "range": "5.4 kJ/mol, 8% of their mean size", "signs": "agree"}, "entropy_at_298_K_J_mol_K": -132.5, "parting": ["Pt–C 2.05 Å, order 0.92", "H–F 0.98 Å, order 0.83"], "forming": ["Pt–F 3.52 Å, order 0.05", "H–C 3.62 Å, order 0.00"], "other_bonds_between_the_two": ["F–H 1.47 Å, order 0.17"], "charge_on_the_first_reactants_atoms_e": 0.17}]}], "rates": {"°C": [100, 200, 300, 400], "log10_rate_constant_cm3_per_molecule_and_s": {"ωB97M-V": [-35.1, -30.4, -27.4, -25.2], "PBE0-D3(BJ)": [-33.4, -29.1, -26.3, -24.3], "r²SCAN-D4": [-30.4, -26.7, -24.3, -22.6], "range": [4.7, 3.7, 3.1, 2.6]}, "ωB97M-V_log10_chance_per_collision": [-25.8, -21.2, -18.2, -16.0], "ωB97M-V_limited_at_300_°C_by": "a saddle", "ωB97M-V_tunnelling_factor_at_the_highest_saddle": [1.3, 1.2, 1.1, 1.1]}, "doubts": ["Some of these results are doubtful; see the notes after them."], "notes_on_the_results": {"doubts": ["The singlet saddle didn't converge in PW6B95-D3(BJ).", "On the potential the singlet saddle's descent towards the products stops in a strained form, about 109 kJ/mol over them. The way between the two wasn't sought, so the barrier may be higher."]}, "run_times": ["search over shapes, conformers and spins, with the learned potential OrbMol-v2, 4 runs (2 to 23 atoms): 9 to 170 s each on 4 vCPUs (AMD EPYC, Intel Xeon).", "ωB97X-D3(BJ) relaxations and vibrations, and single points in four functionals, in PySCF (23 atoms): 3,429 s on 8 vCPUs (AMD EPYC).", "ωB97X-D3(BJ) relaxations and vibrations, and single points in four functionals, in PySCF, 2 runs (2 to 5 atoms): 10 to 15 s each on 4 vCPUs (AMD EPYC).", "ωB97X-D3(BJ) relaxations and vibrations, and single points in four functionals, in PySCF (20 atoms): 2,783 s on 16 vCPUs (AMD EPYC).", "search for a reaction's path, with the learned potential OrbMol-v2, 2 runs (25 atoms): 937 to 1,267 s each on 16 vCPUs (AMD EPYC, Intel Xeon).", "ωB97X-D3(BJ) saddle search and vibrations, and single points in four functionals, in PySCF (25 atoms): 7,356 s on 8 vCPUs (AMD EPYC).", "ωB97X-D3(BJ) relaxation of a complex, its vibrations, and single points in four functionals, in PySCF (25 atoms): 4,790 s on 8 vCPUs (AMD EPYC)."]}